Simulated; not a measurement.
{"formula": "Fr5BrF4", "space_group": "C2/m", "property": "Bader charges", "method": {"name": "r²SCAN+rVV10, with Bader's analysis of the density", "program": "our DFT code", "known_error": "In our tests on over 100 crystals, our DFT code's and VASP's mean charges of an element differed by 0.01 e in the median, and by about 0.3 e at most, in perchlorates, where our DFT code's match a calculation with all the electrons."}, "notes": ["A Bader charge is not an oxidation state: in a salt it's usually smaller, and in an alloy it also counts how the atoms share the space.", "Our own script averages the atoms' charges, and gives any maximum of the density on a bond between two like atoms of a non-metal or metalloid to those atoms.", "The values leave out spin–orbit coupling.", "The remaining notes are on the crystal's structure and ground state.", "Nearly all the compounds of Fr from which the hull is built are copies of like elements' compounds, so a missing competing phase is likelier than usual.", "The gap of a halide in r²SCAN+rVV10 is typically 25 to 35% too narrow, by our tests."], "structure": {"cell": {"a": 14.487, "b": 4.409, "c": 11.524, "beta": 119.1}, "sites": [["Fr", "2a", 0, 0, 0], ["Fr", "4i", 0.2078, 0, 0.8291], ["Fr", "4i", 0.3835, 0, 0.6368], ["Br", "2c", 0, 0, 0.5], ["F", "4i", 0.1984, 0, 0.2675], ["F", "4i", 0.4108, 0, 0.1035]], "relaxed_in": "r²SCAN+rVV10", "starting_structure": "a guess, made by putting other elements into another crystal's structure, with its cell estimated from like compounds, by learned potentials and a fit to DFT's volumes"}, "values": {"mean_charges_e": {"Fr": 0.89, "Br": -0.82, "F": -0.9}, "mean_basin_volumes_Å3": {"Fr": 40.6, "Br": 43.6, "F": 18.6}}, "ground_state": {"method": "r²SCAN+rVV10", "program": "our DFT code", "energy_above_hull_meV_per_atom": 50, "magnetic_order": "none"}, "run_times": {"this_property": ["Our DFT code, r²SCAN+rVV10 single point with Bader charges (10 atoms, 120 k-points): 27 s on 16 vCPUs (Intel Xeon)."]}}